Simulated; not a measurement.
{"material": "Pm-3m PrMg(110) on Pnma GdGaO₃(001)", "family": "metals on semiconductors and insulators", "design": {"substrate": "GdGaO3", "film": "PrMg", "fit": 1}, "method": "One abrupt interface between two stoichiometric slabs in vacuum, at 0 K, with the film strained to the substrate. Indices are on the axes of each space group's standard setting. Each crystal was relaxed beforehand in r²SCAN+rVV10 in VASP. The learned potential PET-MAD ranked its faces and endings, and with D3 chose the arrangement, and but for magnetic metals and some other magnets set the film's thinning and inner displacements and each slab's far face, which DFT holds as they are. r²SCAN+rVV10 in our DFT code (PAW, 480 eV, dipole correction) relaxed up to 6 Å on each side of the interface, and the same atoms of each slab alone, for up to three pairs of endings. The values are those of the pair with the highest work of separation less the cost of its two cuts, which is the potential's less what the bare slabs gain in DFT. Band edges are those of the unstrained bulk crystals in HSE06, plus any spin–orbit shift from r²SCAN in VASP, lined up by the atoms' potentials in each slab's middle, and followed to the interface along any field there.", "check_against_measurements": {"summary": "The barriers were compared with published measurements on 249 pairs, whatever face was measured and with a pair's two barriers related by its measured gap, and were 0.45 eV off for electrons and 0.53 for holes (root mean square), with the largest misses on wide gaps. Their differences between two substrates under one metal beat predicting none, though for electrons only narrowly without the gaps of over 5 eV, but those between two metals on one substrate didn't: they were 0.44 eV off against 0.38, though 70% of those measured at 0.2 eV or more had the right sign. The works were compared with those of 62 pairs, mostly from liquid drops on ceramics or glass and then raised by 28% (the median by which the solid metals' calculated surface energies exceed their liquids' measured surface tensions), and were 0.76 J/m² too high on average, most of all on nitrides, SiC and diamond, and their differences were worse than predicting none (1.04 against 0.54 J/m²). The dipole is unchecked. Where two metals' barriers were calculated to differ by 0.65 eV or more, the measured difference was typically a third of that, so a ranking of metals is the calculation's, and may not hold in real contacts. The 25 electron barriers that were calculated at 0.6 eV or less, with 1.5 eV or more for holes, were 0.5 eV too low on average. About a fifth of the library was added after this comparison: most of its magnets, ordered alloys and semimetals, every crystal of over 24 atoms, and those with Pr, Nd or a noble gas. Eleven electron barriers with those metals, seven of them Cr's, were then 0.77 eV off, or 0.43 without Cr on BN, which was 2.2 eV too low. Three more were stopped unfinished.", "properties": {"electron barrier": {"bar": "missed, with an error in a change of substrate of 0.63 eV, against a bar of 0.40 and 1.31 for predicting no change", "least_change_taken_as_resolved": "0.65 eV"}, "hole barrier": {"bar": "missed, with an error in a change of substrate of 0.80 eV, against a bar of 0.40 and 1.71 for predicting no change", "least_change_taken_as_resolved": "0.8 eV"}}, "failed": {"a barrier's change between two metals on one substrate": "an error of 0.44 eV, against a bar of 0.40 and 0.38 for predicting no change", "work of separation": "an error in a change of 1.04 J/m², against a bar of 0.45 and 0.54 for predicting no change"}}, "known_limit": "Against measurements of liquid metals on crystals with a gap, this method's works of separation did worse than predicting no change. They are those of ideal, clean faces, and can be many times the measured ones, above all on diamond, SiC and nitrides. Where our DFT code holds a lanthanide's 4f shell in the core, it uses pslibrary's PAW files with an added f projector. That projector was set by agreement with VASP, so a repeat in VASP isn't wholly independent.", "warnings": ["The 4f electrons of Pr and Gd are held in the core, as for a trivalent atom, by pslibrary's PAW files with an added f projector that was set by agreement with VASP.", "Nothing tests how far the two crystals would react in time, or whether this interface could be grown. Other faces, endings or oxygen contents can give very different values."], "substrate": {"formula": "GdGaO3", "space_group": "Pnma", "lattice_lengths_A": [5.528, 7.578, 5.285], "face": "(001)", "cells_in_the_ending": 1, "outer_planes_before_relaxing": "O₂, O at 0.5 Å, Gd₂Ga₂ at 1.0 Å, O at 1.6 Å", "on_the_relaxed_bare_face": "each element's outermost atom lies at a depth of 0.0 Å for O, 0.8 Å for Gd and 0.9 Å for Ga", "hse06_gap_eV": 5.82, "r2scan_rvv10_gap_without_spin_orbit_coupling_eV": 4.77, "spin_orbit_coupling_included": true, "bare_ionisation_energy_eV": 7.56, "bare_electron_affinity_eV": 1.74}, "film": {"formula": "PrMg", "space_group": "Pm-3m", "lattice_lengths_A": [3.909, 3.909, 3.909], "face": "(110)", "cells_in_the_ending": 1, "outer_planes_before_relaxing": "PrMg, PrMg at 2.8 Å", "on_the_relaxed_bare_face": "each element's outermost atom lies at a depth of 0.0 Å for Mg and 0.2 Å for Pr", "note": "The lattice lengths are the unstrained crystal's, and the bare levels the strained film's.", "bare_work_function_eV": 3.55}, "fit": "2 cells of PrMg(110) on 1 of GdGaO₃(001), with [1-10] along [100], in 41.9 Å² and 90 atoms; the film is strained by +0.0% and −3.1% in the plane and +1.7% along its normal", "values": {"electron_barrier_eV": 2.07, "hole_barrier_eV": 3.76, "work_of_separation_J_per_m2": 2.54, "shortest_distance_across_A": 2.03, "interface_dipole_eV": -0.26}, "standard_errors": {}, "definitions": {"electron_barrier_eV": "The substrate's conduction edge less the Fermi level.", "hole_barrier_eV": "The Fermi level less the substrate's valence edge.", "work_of_separation_J_per_m2": "The energy to part the interface into two relaxed slabs, with the film still strained.", "shortest_distance_across_A": "The shortest distance between an atom of the substrate and one of the film.", "interface_dipole_eV": "How far joining raises the film's levels against the substrate's, from where a common vacuum level puts them."}, "search": ["the learned potential PET-MAD, with D3's dispersion, relaxed 32 placings, and has a work of separation of 2.43 J/m² for this one", "GdGaO₃ ends, before relaxing and in one cell of its face, in O₂, O at 0.5 Å, Gd₂Ga₂ at 1.0 Å, O at 1.6 Å", "PrMg ends, before relaxing and in one cell of its face, in PrMg, PrMg at 2.8 Å", "the potential has no spin, and was given Y in place of Gd and La in place of Pr"], "other_endings": [], "bonding": "shortest distance across 2.03 Å (Mg–O, the film's atom first); contacts within 1.17 times their covalent radii and 0.7 Å of both atoms' shortest: Mg–O 4.8 per nm² at 2.03 Å, Pr–O 14.3 per nm² at 2.42–2.85 Å, Pr–Ga 4.8 per nm² at 3.04 Å", "structure": {"cell_A": [[5.528, 0.0, 0.0], [0.0, 7.578, 0.0], [0.0, 0.0, 44.8]], "symbols": "O O O Gd Ga Ga Gd O O O O O O Gd Ga Ga Gd O O O O O O Gd Ga Ga Gd O O O O O O Gd Ga Ga Gd O O O O O O Gd Ga Ga Gd O O O O O O Gd Ga Ga Gd O O O O O O Gd Ga Ga Gd O O O Pr Mg Pr Mg Pr Mg Pr Mg Pr Mg Pr Mg Pr Mg Pr Mg Pr Mg Pr Mg", "substrate_atoms": 70, "positions_from_the_learned_potential_A": [[1.83, 3.61, 7.06], [1.83, 0.18, 7.06], [0.12, 5.68, 7.48], [2.92, 1.9, 7.83], [0.16, 7.55, 7.97], [0.17, 3.82, 7.97], [2.43, 5.69, 7.87], [5.22, 1.9, 8.15], [3.9, 4.18, 8.92], [3.9, 7.19, 8.92], [1.07, 4.14, 9.63], [1.08, 7.22, 9.62], [2.54, 1.89, 9.98], [5.15, 5.68, 10.4], [2.78, 7.57, 10.52], [2.78, 3.8, 10.52], [0.34, 1.89, 10.63], [2.97, 5.68, 11.08], [4.41, 3.35, 11.58], [4.41, 0.44, 11.58], [1.66, 3.4, 12.12], [1.66, 0.39, 12.12], [0.17, 5.68, 12.64], [3.11, 1.89, 13.07], [0.0, 0.0, 13.16], [0.0, 3.79, 13.16], [2.42, 5.68, 13.25], [5.36, 1.89, 13.69], [3.87, 4.18, 14.21], [3.87, 7.19, 14.21], [1.11, 4.18, 14.76], [1.11, 7.19, 14.76], [2.6, 1.89, 15.28], [5.18, 5.68, 15.72], [2.76, 0.0, 15.81], [2.76, 3.79, 15.81], [0.35, 1.89, 15.89], [2.93, 5.68, 16.33], [4.42, 3.4, 16.85], [4.42, 0.39, 16.85], [1.66, 3.4, 17.4], [1.66, 0.39, 17.4], [0.17, 5.68, 17.92], [3.11, 1.89, 18.36], [0.0, 0.0, 18.45], [0.0, 3.79, 18.45], [2.42, 5.68, 18.54], [5.36, 1.89, 18.98], [3.85, 4.18, 19.47], [3.85, 7.18, 19.47], [1.08, 4.19, 20.06], [1.08, 7.17, 20.06], [2.56, 1.89, 20.59], [5.18, 5.68, 21.01], [2.76, 7.57, 21.03], [2.76, 3.8, 21.03], [0.31, 1.9, 21.2], [2.94, 5.68, 21.55], [4.41, 3.43, 22.12], [4.41, 0.36, 22.12], [1.67, 3.44, 22.67], [1.67, 0.34, 22.68], [0.13, 5.69, 23.24], [3.14, 1.89, 23.39], [0.17, 0.0, 23.93], [0.16, 3.79, 23.91], [2.49, 5.69, 23.66], [5.25, 1.9, 24.06], [3.63, 4.06, 24.9], [3.63, 7.32, 24.9], [4.95, 5.68, 37.74], [2.19, 7.58, 37.72], [2.19, 5.68, 34.95], [4.95, 7.58, 34.97], [4.95, 5.68, 32.1], [2.19, 0.0, 32.1], [2.16, 5.68, 29.3], [4.93, 7.53, 29.22], [4.89, 5.68, 26.23], [2.1, 0.04, 26.34], [4.95, 1.89, 37.74], [2.19, 3.79, 37.72], [2.19, 1.9, 34.95], [4.95, 3.79, 34.97], [4.95, 1.9, 32.1], [2.19, 3.79, 32.1], [2.17, 1.89, 29.27], [4.93, 3.84, 29.22], [4.94, 1.9, 26.38], [2.1, 3.75, 26.33]], "relaxed_positions_A": [[1.83, 3.61, 7.06], [1.83, 0.18, 7.06], [0.12, 5.68, 7.48], [2.92, 1.9, 7.83], [0.16, 7.55, 7.97], [0.17, 3.82, 7.97], [2.43, 5.69, 7.87], [5.22, 1.9, 8.15], [3.9, 4.18, 8.92], [3.9, 7.19, 8.92], [1.07, 4.14, 9.63], [1.08, 7.22, 9.62], [2.54, 1.89, 9.98], [5.15, 5.68, 10.4], [2.78, 7.57, 10.52], [2.78, 3.8, 10.52], [0.34, 1.89, 10.63], [2.97, 5.68, 11.08], [4.41, 3.35, 11.58], [4.41, 0.44, 11.58], [1.66, 3.4, 12.12], [1.66, 0.39, 12.12], [0.17, 5.68, 12.64], [3.11, 1.89, 13.07], [0.0, 0.0, 13.16], [0.0, 3.79, 13.16], [2.42, 5.68, 13.25], [5.36, 1.89, 13.69], [3.87, 4.18, 14.21], [3.87, 7.19, 14.21], [1.11, 4.18, 14.76], [1.11, 7.19, 14.76], [2.6, 1.89, 15.28], [5.18, 5.68, 15.72], [2.76, 0.0, 15.81], [2.76, 3.79, 15.81], [0.35, 1.89, 15.89], [2.93, 5.68, 16.33], [4.42, 3.4, 16.85], [4.42, 0.39, 16.85], [1.66, 3.4, 17.4], [1.66, 0.39, 17.4], [0.17, 5.68, 17.92], [3.11, 1.89, 18.36], [0.0, 0.0, 18.45], [0.0, 3.79, 18.45], [2.42, 5.68, 18.54], [5.36, 1.89, 18.98], [3.86, 4.16, 19.45], [3.86, 7.2, 19.45], [1.09, 4.18, 20.05], [1.09, 7.19, 20.05], [2.54, 1.89, 20.61], [5.22, 5.68, 21.09], [2.77, 7.58, 21.01], [2.77, 3.79, 21.01], [0.3, 1.89, 21.25], [2.92, 5.68, 21.48], [4.36, 3.44, 22.09], [4.36, 0.35, 22.09], [1.7, 3.53, 22.71], [1.7, 0.26, 22.71], [-0.27, 5.68, 23.46], [3.23, 1.89, 23.44], [0.41, -0.02, 24.1], [0.41, 3.81, 24.1], [2.97, 5.68, 23.67], [5.42, 1.89, 24.02], [3.67, 3.86, 25.07], [3.67, 7.51, 25.07], [4.93, 5.68, 37.78], [2.16, 7.58, 37.76], [2.16, 5.68, 34.99], [4.93, 7.58, 35.01], [4.92, 5.68, 32.15], [2.16, -0.0, 32.15], [2.1, 5.68, 29.33], [4.86, 7.55, 29.27], [4.98, 5.68, 26.3], [2.2, -0.04, 26.47], [4.93, 1.89, 37.78], [2.16, 3.79, 37.76], [2.16, 1.89, 34.99], [4.93, 3.79, 35.01], [4.92, 1.89, 32.15], [2.16, 3.79, 32.15], [2.1, 1.89, 29.31], [4.86, 3.82, 29.27], [4.91, 1.89, 26.39], [2.2, 3.83, 26.47]], "largest_force_eV_per_A": 0.068}, "run_times": ["structure search with the learned potential PET-MAD and D3 (90 atoms): 162 s on 16 vCPUs (AMD EPYC).", "r²SCAN+rVV10 potentials and edges of a bulk crystal in our DFT code (20 atoms): 6 s on 16 vCPUs (AMD EPYC).", "HSE06 band edges of a bulk crystal in our DFT code (20 atoms): 21 s on 60 vCPUs (AMD EPYC).", "r²SCAN+rVV10 relaxation of a slab in our DFT code, 2 runs (70 to 90 atoms): 154 to 974 s each on 16 vCPUs (AMD EPYC, Intel Xeon).", "r²SCAN+rVV10 single point of a slab in our DFT code, 2 runs (70 to 90 atoms): 234 to 457 s each on 16 vCPUs (Intel Xeon).", "r²SCAN+rVV10 relaxation of a slab in our DFT code (20 atoms): 41 s on 16 vCPUs (Intel Xeon).", "r²SCAN+rVV10 single point of a slab in our DFT code (20 atoms): 20 s on 16 vCPUs (Intel Xeon)."]}